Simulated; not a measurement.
{"material": "Fddd BaAu₂P₄(011) on P6₃/mmc InGaO₃(10-10)", "family": "junctions of semiconductors and insulators", "design": {"substrate": "InGaO3", "film": "BaAu2P4", "fit": 1}, "method": "One abrupt interface between two stoichiometric slabs in vacuum, at 0 K, with the film strained to the substrate. Indices are on the axes of each space group's standard setting. Each crystal was relaxed beforehand in r²SCAN+rVV10 in VASP. The learned potential PET-MAD ranked its faces and endings, and with D3 chose the arrangement, and but for magnetic metals and some other magnets set the film's thinning and inner displacements and each slab's far face, which DFT holds as they are. r²SCAN+rVV10 in our DFT code (PAW, 480 eV, dipole correction) relaxed up to 6 Å on each side of the interface, and the same atoms of each slab alone, for up to three pairs of endings. The values are those of the pair with the highest work of separation less the cost of its two cuts, which is the potential's less what the bare slabs gain in DFT. Band edges are those of the unstrained bulk crystals in HSE06, plus any spin–orbit shift from r²SCAN in VASP, lined up by the atoms' potentials in each slab's middle, and followed to the interface along any field there.", "check_against_measurements": {"summary": "The valence offsets were compared with published measurements on 103 pairs, whatever face was measured, and the conduction offsets on 40, many of them derived from measured gaps. They were 0.91 and 0.93 eV off (root mean square). Half of the valence offsets were within 0.38 eV, but 19 missed by over 1 eV, and the worst by 3.9 eV. Sorted afterwards, those with a face that is said to be made neutral by a partly filled plane, or with a warning of a field, did no better than predicting no change, and those with a gap of over 6 eV were about 1.2 eV off. The work and the dipole are unchecked. About a fifth of the library was added after this comparison: most of its magnets, ordered alloys and semimetals, every crystal of over 24 atoms, and those with Pr, Nd or a noble gas.", "properties": {"valence offset": {"bar": "missed, with a mean error in a change of 0.92 eV, against a bar of 0.35 and 1.76 for predicting no change", "least_change_taken_as_resolved": "0.95 eV"}, "conduction offset": {"bar": "missed, with a mean error in a change of 0.70 eV, against a bar of 0.35 and 1.42 for predicting no change", "least_change_taken_as_resolved": "0.95 eV"}}}, "known_limit": "Our DFT code often warns that a k-mesh, which is shifted off Γ, lacks the crystal's symmetry. For 107 bulk crystals with that warning, the HSE06 gaps were within 0.1 eV of VASP's. Its effect on the slabs is untested.", "warnings": ["Nothing tests how far the two crystals would react in time, or whether this interface could be grown. Other faces, endings or oxygen contents can give very different values."], "caution": "Some of these results are doubtful; see the notes after them.", "substrate": {"formula": "InGaO3", "space_group": "P6_3/mmc", "lattice_lengths_A": [3.322, 3.322, 12.027], "face": "(10-10)", "cells_in_the_ending": 1, "outer_planes_before_relaxing": "GaO₂, In₂O₂ at 1.0 Å, GaO₂ at 1.9 Å, GaO₂ at 2.9 Å", "on_the_relaxed_bare_face": "each element's outermost atom lies at a depth of 0.0 Å for O, 0.3 Å for Ga and 1.0 Å for In", "hse06_gap_eV": 3.3, "r2scan_rvv10_gap_without_spin_orbit_coupling_eV": 2.19, "spin_orbit_coupling_included": true, "bare_ionisation_energy_eV": 7.41, "bare_electron_affinity_eV": 4.11}, "film": {"formula": "BaAu2P4", "space_group": "Fddd", "lattice_lengths_A": [6.518, 8.895, 21.862], "face": "(011)", "cells_in_the_ending": 1, "outer_planes_before_relaxing": "Au₂P₂, P₂ at 1.3 Å, Ba₂ at 1.6 Å, P₂ at 1.9 Å", "on_the_relaxed_bare_face": "each element's outermost atom lies at a depth of 0.0 Å for P, 0.2 Å for Au and 1.5 Å for Ba", "note": "The lattice lengths are the unstrained crystal's, and the bare levels the strained film's.", "hse06_gap_eV": 0.77, "r2scan_rvv10_gap_without_spin_orbit_coupling_eV": 0.48, "spin_orbit_coupling_included": true, "bare_ionisation_energy_eV": 4.96, "bare_electron_affinity_eV": 4.2}, "fit": "1 cell of BaAu₂P₄(011) on 2 of InGaO₃(10-10), with [100] along [1-210], in 79.9 Å² and 224 atoms; the film is strained by +1.9% and +1.9% in the plane and −2.4% along its normal", "values": {"valence_offset_eV": 3.06, "conduction_offset_eV": 0.53, "work_of_separation_J_per_m2": 0.96, "shortest_distance_across_A": 1.63, "interface_dipole_eV": 0.61, "alignment": "staggered (type II), with the lower conduction edge in InGaO₃ and the higher valence edge in BaAu₂P₄"}, "standard_errors": {"valence_offset_eV": 0.2, "conduction_offset_eV": 0.2, "interface_dipole_eV": 0.2}, "definitions": {"valence_offset_eV": "The film's valence edge less the substrate's.", "conduction_offset_eV": "The film's conduction edge less the substrate's.", "work_of_separation_J_per_m2": "The energy to part the interface into two relaxed slabs, with the film still strained.", "shortest_distance_across_A": "The shortest distance between an atom of the substrate and one of the film.", "interface_dipole_eV": "How far joining raises the film's levels against the substrate's, from where a common vacuum level puts them.", "standard_errors": "Rough allowances for tied endings, a field in a slab, charge in r²SCAN's bands or a semimetal's gap on the k-mesh. They aren't statistical, and leave out the method's own error."}, "search": ["the learned potential PET-MAD, with D3's dispersion, relaxed 32 placings, and has a work of separation of 0.94 J/m² for this one", "InGaO₃ ends, before relaxing and in one cell of its face, in GaO₂, In₂O₂ at 1.0 Å, GaO₂ at 1.9 Å, GaO₂ at 2.9 Å", "BaAu₂P₄ ends, before relaxing and in one cell of its face, in Au₂P₂, P₂ at 1.3 Å, Ba₂ at 1.6 Å, P₂ at 1.9 Å"], "other_endings": [], "bonding": "shortest distance across 1.63 Å (P–O, the film's atom first); contacts within 1.17 times their covalent radii and 0.7 Å of both atoms' shortest: P–O 1.3 per nm² at 1.63 Å, Ba–O 1.3 per nm² at 2.58 Å, P–In 1.3 per nm² at 2.77 Å, Au–In 1.3 per nm² at 2.90 Å", "structure": {"cell_A": [[6.643, 0.0, 0.0], [0.0, 12.027, 0.0], [0.0, 0.0, 57.6]], "symbols": "Ga O O In In O O Ga O O Ga O O In In O O Ga O O Ga O O In In O O Ga O O Ga O O In In O O Ga O O Ga O O In In O O Ga O O Ga O O In In O O Ga O O Ga O O In In O O Ga O O Ga O O In In O O Ga O O Ga O O In In O O Ga O O Ga O O In In O O Ga O O Ga O O In In O O Ga O O Ga O O In In O O Ga O O Ga O O In In O O Ga O O Ga O O In In O O Ga O O P P Au Au P P Ba Ba P P Au Au P P P P Au Au P P Ba Ba P P Au Au P P P P Au Au P P Ba Ba P P Au Au P P P P Au Au P P Ba Ba P P Au Au P P P P Au Au P P Ba Ba P P Au Au P P P P Au Au P P Ba Ba P P Au Au P P", "substrate_atoms": 140, "positions_from_the_learned_potential_A": [[1.66, 3.0, 7.03], [1.66, 1.18, 6.69], [1.67, 4.82, 6.68], [0.0, 0.19, 7.72], [0.0, 5.81, 7.72], [6.64, 9.02, 7.82], [0.0, 3.01, 7.92], [1.66, 9.02, 8.57], [1.66, 11.14, 8.56], [1.66, 6.9, 8.55], [0.0, 3.01, 9.8], [0.0, 1.07, 9.73], [0.0, 4.95, 9.73], [1.66, 11.98, 10.6], [1.66, 6.06, 10.6], [1.66, 9.02, 10.54], [1.66, 3.01, 10.66], [6.64, 9.02, 11.52], [0.0, 10.97, 11.56], [0.0, 7.07, 11.56], [1.66, 3.01, 12.52], [1.66, 1.05, 12.52], [1.66, 4.96, 12.52], [0.0, 0.0, 13.48], [0.0, 6.01, 13.48], [0.0, 9.02, 13.48], [0.0, 3.01, 13.48], [1.66, 9.02, 14.44], [1.66, 10.98, 14.44], [1.66, 7.07, 14.44], [0.0, 3.01, 15.4], [0.0, 1.05, 15.4], [0.0, 4.96, 15.4], [1.66, 0.0, 16.36], [1.66, 6.01, 16.36], [1.66, 9.02, 16.36], [1.66, 3.01, 16.36], [3.32, 9.02, 17.32], [3.32, 10.98, 17.32], [3.32, 7.07, 17.32], [1.66, 3.01, 18.28], [1.66, 1.05, 18.28], [1.66, 4.96, 18.28], [0.0, 0.0, 19.24], [0.0, 6.01, 19.24], [0.0, 9.02, 19.24], [0.0, 3.01, 19.24], [1.66, 9.02, 20.2], [1.66, 10.98, 20.2], [1.66, 7.07, 20.2], [0.0, 2.97, 21.15], [0.02, 1.01, 21.22], [0.0, 4.94, 21.13], [1.7, 11.95, 22.16], [1.65, 5.97, 22.05], [1.62, 9.11, 22.09], [1.66, 3.07, 22.11], [3.22, 8.97, 23.04], [3.35, 10.9, 23.27], [3.34, 7.0, 23.03], [1.69, 3.04, 24.0], [1.92, 1.09, 24.05], [1.48, 5.12, 24.09], [0.12, 0.51, 25.0], [6.56, 6.34, 24.83], [6.36, 8.79, 24.9], [0.06, 2.77, 24.9], [1.28, 9.38, 25.87], [1.43, 11.18, 25.93], [1.18, 6.41, 26.62], [4.98, 3.0, 7.03], [4.99, 1.18, 6.69], [4.99, 4.82, 6.68], [3.32, 0.19, 7.72], [3.32, 5.81, 7.72], [3.32, 9.02, 7.82], [3.32, 3.01, 7.92], [4.98, 9.02, 8.57], [4.99, 11.14, 8.56], [4.98, 6.9, 8.55], [3.32, 3.01, 9.8], [3.32, 1.07, 9.73], [3.32, 4.95, 9.73], [4.98, 11.98, 10.6], [4.98, 6.06, 10.6], [4.98, 9.02, 10.54], [4.98, 3.01, 10.66], [3.32, 9.02, 11.52], [3.32, 10.97, 11.56], [3.32, 7.07, 11.56], [4.98, 3.01, 12.52], [4.98, 1.05, 12.52], [4.98, 4.96, 12.52], [3.32, 0.0, 13.48], [3.32, 6.01, 13.48], [3.32, 9.02, 13.48], [3.32, 3.01, 13.48], [4.98, 9.02, 14.44], [4.98, 10.98, 14.44], [4.98, 7.07, 14.44], [3.32, 3.01, 15.4], [3.32, 1.05, 15.4], [3.32, 4.96, 15.4], [4.98, 0.0, 16.36], [4.98, 6.01, 16.36], [4.98, 9.02, 16.36], [4.98, 3.01, 16.36], [6.64, 9.02, 17.32], [6.64, 10.98, 17.32], [6.64, 7.07, 17.32], [4.98, 3.01, 18.28], [4.98, 1.05, 18.28], [4.98, 4.96, 18.28], [3.32, 0.0, 19.24], [3.32, 6.01, 19.24], [3.32, 9.02, 19.24], [3.32, 3.01, 19.24], [4.98, 9.02, 20.2], [4.98, 10.98, 20.2], [4.98, 7.07, 20.2], [3.33, 2.97, 21.15], [3.33, 1.0, 21.21], [3.33, 4.94, 21.15], [4.97, 11.97, 22.16], [5.0, 5.99, 22.03], [4.91, 9.08, 22.11], [4.99, 2.96, 22.12], [6.57, 9.1, 22.99], [0.01, 11.03, 23.22], [0.01, 7.16, 22.89], [5.03, 3.01, 24.04], [4.91, 0.99, 24.15], [5.22, 4.99, 23.96], [3.36, 11.96, 25.25], [3.36, 5.64, 24.81], [2.79, 8.75, 24.93], [3.34, 3.46, 24.77], [4.55, 8.76, 25.71], [4.47, 10.39, 26.46], [4.69, 6.91, 25.81], [1.28, 9.86, 50.92], [3.78, 3.83, 50.91], [1.93, 5.25, 50.69], [3.14, 11.27, 50.69], [5.22, 0.1, 49.92], [6.48, 6.11, 49.93], [3.61, 7.93, 49.46], [1.44, 1.92, 49.46], [6.28, 10.19, 49.54], [5.43, 4.17, 49.54], [3.45, 4.56, 48.25], [1.61, 10.57, 48.25], [4.57, 0.61, 47.89], [0.49, 6.62, 47.9], [3.63, 10.8, 47.06], [1.43, 4.79, 47.05], [5.05, 6.79, 46.75], [0.01, 0.78, 46.75], [2.1, 1.47, 45.79], [2.97, 7.48, 45.79], [0.01, 9.53, 45.46], [5.05, 3.52, 45.45], [2.97, 11.58, 45.13], [2.1, 5.56, 45.13], [0.04, 6.2, 44.15], [5.03, 0.19, 44.14], [1.31, 2.28, 43.9], [3.76, 8.29, 43.91], [0.44, 0.46, 42.99], [4.63, 6.48, 42.99], [1.71, 8.56, 42.74], [3.35, 2.55, 42.75], [5.42, 3.18, 41.76], [6.29, 9.19, 41.76], [3.33, 11.24, 41.44], [1.73, 5.23, 41.43], [6.29, 1.26, 41.11], [5.42, 7.27, 41.1], [3.36, 7.91, 40.12], [1.71, 1.9, 40.12], [4.63, 3.98, 39.88], [0.43, 10.0, 39.88], [3.76, 2.17, 38.96], [1.31, 8.18, 38.96], [5.03, 10.27, 38.72], [0.03, 4.26, 38.72], [2.1, 4.89, 37.74], [2.97, 10.9, 37.74], [0.01, 0.92, 37.42], [5.05, 6.94, 37.41], [2.97, 2.97, 37.08], [2.1, 8.98, 37.08], [0.04, 9.62, 36.1], [5.03, 3.6, 36.1], [1.31, 5.69, 35.86], [3.76, 11.71, 35.86], [0.44, 3.87, 34.94], [4.63, 9.89, 34.94], [1.71, 11.98, 34.7], [3.35, 5.97, 34.7], [5.42, 6.6, 33.72], [6.29, 0.58, 33.72], [3.33, 2.63, 33.39], [1.73, 8.65, 33.39], [6.29, 4.68, 33.06], [5.42, 10.69, 33.06], [3.35, 11.37, 32.05], [1.7, 5.29, 32.01], [4.74, 7.36, 31.8], [0.33, 1.43, 31.82], [3.85, 5.49, 31.01], [1.25, 11.65, 30.95], [4.98, 1.62, 30.55], [0.19, 7.5, 30.67], [2.12, 7.94, 29.31], [3.19, 1.9, 29.03], [0.72, 4.12, 28.76], [4.51, 10.5, 28.99], [3.35, 6.11, 29.0], [1.78, 0.17, 28.92], [6.4, 0.98, 27.92], [5.35, 7.15, 28.28], [0.86, 7.73, 27.52], [4.3, 1.74, 27.15]], "relaxed_positions_A": [[1.66, 3.0, 7.03], [1.66, 1.18, 6.69], [1.67, 4.82, 6.68], [0.0, 0.19, 7.72], [0.0, 5.81, 7.72], [6.64, 9.02, 7.82], [0.0, 3.01, 7.92], [1.66, 9.02, 8.57], [1.66, 11.14, 8.56], [1.66, 6.9, 8.55], [0.0, 3.01, 9.8], [0.0, 1.07, 9.73], [0.0, 4.95, 9.73], [1.66, 11.98, 10.6], [1.66, 6.06, 10.6], [1.66, 9.02, 10.54], [1.66, 3.01, 10.66], [6.64, 9.02, 11.52], [0.0, 10.97, 11.56], [0.0, 7.07, 11.56], [1.66, 3.01, 12.52], [1.66, 1.05, 12.52], [1.66, 4.96, 12.52], [0.0, 0.0, 13.48], [0.0, 6.01, 13.48], [0.0, 9.02, 13.48], [0.0, 3.01, 13.48], [1.66, 9.02, 14.44], [1.66, 10.98, 14.44], [1.66, 7.07, 14.44], [0.0, 3.01, 15.4], [0.0, 1.05, 15.4], [0.0, 4.96, 15.4], [1.66, 0.0, 16.36], [1.66, 6.01, 16.36], [1.66, 9.02, 16.36], [1.66, 3.01, 16.36], [3.32, 9.02, 17.32], [3.32, 10.98, 17.32], [3.32, 7.07, 17.32], [1.66, 3.01, 18.28], [1.66, 1.05, 18.28], [1.66, 4.96, 18.28], [0.0, 0.0, 19.24], [0.0, 6.01, 19.24], [0.0, 9.02, 19.24], [0.0, 3.01, 19.24], [1.66, 9.02, 20.2], [1.66, 10.98, 20.2], [1.66, 7.07, 20.2], [-0.0, 2.96, 21.16], [0.02, 1.01, 21.21], [-0.0, 4.94, 21.12], [1.7, 11.95, 22.19], [1.65, 5.97, 22.07], [1.61, 9.1, 22.08], [1.66, 3.08, 22.1], [3.22, 8.97, 23.04], [3.35, 10.91, 23.26], [3.34, 7.0, 23.01], [1.68, 3.03, 24.01], [1.91, 1.1, 24.05], [1.48, 5.14, 24.1], [0.11, 0.53, 25.05], [6.55, 6.34, 24.87], [6.37, 8.79, 24.9], [0.06, 2.78, 24.88], [1.31, 9.38, 25.85], [1.45, 11.17, 25.89], [1.08, 6.42, 26.7], [4.98, 3.0, 7.03], [4.99, 1.18, 6.69], [4.99, 4.82, 6.68], [3.32, 0.19, 7.72], [3.32, 5.81, 7.72], [3.32, 9.02, 7.82], [3.32, 3.01, 7.92], [4.98, 9.02, 8.57], [4.99, 11.14, 8.56], [4.98, 6.9, 8.55], [3.32, 3.01, 9.8], [3.32, 1.07, 9.73], [3.32, 4.95, 9.73], [4.98, 11.98, 10.6], [4.98, 6.06, 10.6], [4.98, 9.02, 10.54], [4.98, 3.01, 10.66], [3.32, 9.02, 11.52], [3.32, 10.97, 11.56], [3.32, 7.07, 11.56], [4.98, 3.01, 12.52], [4.98, 1.05, 12.52], [4.98, 4.96, 12.52], [3.32, 0.0, 13.48], [3.32, 6.01, 13.48], [3.32, 9.02, 13.48], [3.32, 3.01, 13.48], [4.98, 9.02, 14.44], [4.98, 10.98, 14.44], [4.98, 7.07, 14.44], [3.32, 3.01, 15.4], [3.32, 1.05, 15.4], [3.32, 4.96, 15.4], [4.98, 0.0, 16.36], [4.98, 6.01, 16.36], [4.98, 9.02, 16.36], [4.98, 3.01, 16.36], [6.64, 9.02, 17.32], [6.64, 10.98, 17.32], [6.64, 7.07, 17.32], [4.98, 3.01, 18.28], [4.98, 1.05, 18.28], [4.98, 4.96, 18.28], [3.32, 0.0, 19.24], [3.32, 6.01, 19.24], [3.32, 9.02, 19.24], [3.32, 3.01, 19.24], [4.98, 9.02, 20.2], [4.98, 10.98, 20.2], [4.98, 7.07, 20.2], [3.33, 2.97, 21.16], [3.32, 1.01, 21.19], [3.33, 4.94, 21.14], [4.97, 11.97, 22.18], [5.0, 5.98, 22.04], [4.9, 9.07, 22.1], [4.99, 2.97, 22.11], [6.57, 9.09, 23.0], [0.01, 11.02, 23.2], [0.0, 7.15, 22.89], [5.03, 3.01, 24.04], [4.92, 1.0, 24.12], [5.23, 4.98, 23.94], [3.38, 12.0, 25.3], [3.36, 5.64, 24.8], [2.82, 8.74, 24.91], [3.33, 3.46, 24.73], [4.56, 8.76, 25.73], [4.46, 10.39, 26.48], [4.67, 6.9, 25.8], [1.3, 9.85, 50.87], [3.8, 3.82, 50.86], [1.95, 5.25, 50.64], [3.16, 11.26, 50.64], [5.24, 0.09, 49.87], [6.5, 6.1, 49.88], [3.63, 7.92, 49.41], [1.46, 1.91, 49.41], [6.29, 10.18, 49.49], [5.45, 4.16, 49.49], [3.47, 4.55, 48.2], [1.63, 10.57, 48.2], [4.59, 0.61, 47.84], [0.51, 6.62, 47.85], [3.65, 10.79, 47.01], [1.45, 4.78, 47.0], [5.07, 6.79, 46.7], [0.03, 0.78, 46.7], [2.12, 1.47, 45.74], [2.99, 7.48, 45.74], [0.03, 9.53, 45.41], [5.07, 3.52, 45.4], [2.99, 11.58, 45.08], [2.12, 5.56, 45.08], [0.05, 6.2, 44.1], [5.05, 0.18, 44.09], [1.33, 2.27, 43.85], [3.77, 8.29, 43.86], [0.46, 0.45, 42.94], [4.65, 6.47, 42.94], [1.73, 8.56, 42.69], [3.37, 2.54, 42.7], [5.44, 3.18, 41.71], [6.31, 9.19, 41.71], [3.35, 11.24, 41.39], [1.75, 5.23, 41.38], [6.31, 1.26, 41.06], [5.44, 7.27, 41.05], [3.38, 7.91, 40.08], [1.73, 1.89, 40.07], [4.65, 3.98, 39.83], [0.45, 10.0, 39.84], [3.78, 2.16, 38.91], [1.33, 8.18, 38.91], [5.05, 10.27, 38.67], [0.05, 4.25, 38.67], [2.12, 4.88, 37.69], [2.99, 10.89, 37.69], [0.03, 0.92, 37.37], [5.07, 6.93, 37.36], [2.99, 2.97, 37.03], [2.12, 8.98, 37.03], [0.05, 9.61, 36.05], [5.05, 3.6, 36.05], [1.33, 5.69, 35.81], [3.77, 11.7, 35.81], [0.46, 3.87, 34.89], [4.65, 9.89, 34.89], [1.73, 11.97, 34.65], [3.37, 5.96, 34.65], [5.44, 6.59, 33.67], [6.31, 0.58, 33.67], [3.35, 2.62, 33.34], [1.75, 8.64, 33.34], [6.31, 4.67, 33.01], [5.44, 10.68, 33.01], [3.36, 11.34, 32.0], [1.75, 5.26, 31.98], [4.71, 7.35, 31.76], [0.39, 1.4, 31.75], [3.9, 5.44, 30.91], [1.25, 11.57, 30.88], [5.01, 1.58, 30.48], [0.19, 7.46, 30.67], [2.11, 7.93, 29.32], [3.17, 1.92, 29.01], [0.64, 4.17, 28.9], [4.61, 10.46, 29.05], [3.34, 6.1, 28.92], [1.83, 0.13, 28.86], [6.41, 0.95, 27.9], [5.32, 7.27, 28.29], [0.85, 7.81, 27.52], [4.34, 1.83, 27.13]], "largest_force_eV_per_A": 0.044}, "notes_on_the_results": {"warnings": ["Alone, the slab of BaAu₂P₄ has states deep in its gap, as a face that isn't fully reconstructed does. Its bare levels, the dipole and the work may therefore be far from a real surface's, and so may the line-up where the crystals hardly bond.", "In r²SCAN's narrower gaps the two crystals' bands overlap, so charge that passes between them may make the offsets too small.", "The joined cell has rearranged, moving an atom of P in BaAu₂P₄ by 1.5 Å, and another search could end elsewhere.", "The crystals have begun to react or mix, and the values include that. These atoms have lost at least half of their shortest bonds to their own crystal, and are bonded to the other: 1 O of InGaO₃ (from In to P)."]}, "run_times": ["structure search with the learned potential PET-MAD and D3 (224 atoms): 825 s on 16 vCPUs (AMD EPYC).", "r²SCAN+rVV10 potentials and edges of a bulk crystal in our DFT code, 2 runs (10 to 14 atoms): 6 to 11 s each on 16 vCPUs (AMD EPYC).", "HSE06 band edges of a bulk crystal in our DFT code, 2 runs (10 to 14 atoms): 8 to 13 s each on 16 vCPUs (AMD EPYC).", "r²SCAN+rVV10 relaxation of a slab in our DFT code, 3 runs (84 to 224 atoms): 228 to 2,743 s each on 16 vCPUs (Intel Xeon).", "r²SCAN+rVV10 single point of a slab in our DFT code, 3 runs (84 to 224 atoms): 89 to 600 s each on 16 vCPUs (Intel Xeon)."]}